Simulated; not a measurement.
{"series": "Whole layers of Ta", "what_changes": "the substrate", "about": "These values are gathered from the members' own records, and the series may have further members that aren't given here. A pair of members is compared in the methods that have both. The methods disagree on it if two put it in opposite orders, each by more than any stated margin, and it's otherwise too close to tell if one is within that margin. Signs are counted likewise. A percentage is null where the mean size is within the margin. Agreement between methods doesn't show that they're right.", "quantities": [{"quantity": "layer 1's energy per atom over the bulk metal, in eV", "methods_and_checks": ["Slab DFT in our DFT code, on pseudomorphic layers in the face's smallest cell, whose stacking r²SCAN+rVV10 chose and each method relaxed (VASP's values are single points). A negative first layer wets. This method missed our own mark against measurements. In r²SCAN+rVV10 the first layer's sign gave the observed growth in 29 of 35 pairs, and wrongly said 'wets' in 1 and 'does not wet' in 5, while guessing that metals alone are wetted gets 29. Most of the latter misses are cobalt's. Real growth needn't be in equilibrium, and no nitride or carbide was among those pairs. On twelve of their own faces, metals' layers, which should be zero, were within 0.04 eV of it (about 1% of their cohesive energies). The smallest cell can hold a layer that isn't stable. "], "members": [{"member": "Al(100)", "r²SCAN+rVV10": 0.78, "PBEsol": 0.8, "rev-vdW-DF2": 0.83, "RPBE": 0.73}, {"member": "Al(110)", "r²SCAN+rVV10": 1.24, "PBEsol": 1.23, "rev-vdW-DF2": 1.24, "RPBE": 1.11}, {"member": "Al(111)", "r²SCAN+rVV10": 0.89, "PBEsol": 0.82, "rev-vdW-DF2": 0.82, "RPBE": 0.76}, {"member": "Au(100)", "note": "Its own record lists doubts.", "r²SCAN+rVV10": 1.14, "PBEsol": 1.07, "rev-vdW-DF2": 1.13, "RPBE": 1.27}, {"member": "Au(110)", "r²SCAN+rVV10": 1.41, "PBEsol": 1.32, "rev-vdW-DF2": 1.35, "RPBE": 1.53}, {"member": "Au(111)", "r²SCAN+rVV10": 0.95, "PBEsol": 0.89, "rev-vdW-DF2": 0.91, "RPBE": 1.0}, {"member": "Fe(100)", "r²SCAN+rVV10": 0.33, "PBEsol": -0.05, "rev-vdW-DF2": 0.02, "RPBE": 0.19}, {"member": "Hf(0001)", "note": "Its own record lists doubts.", "r²SCAN+rVV10": 0.89, "PBEsol": 0.87, "rev-vdW-DF2": 0.85, "RPBE": 0.81}, {"member": "Ir(100)", "r²SCAN+rVV10": -0.46, "PBEsol": -0.41, "rev-vdW-DF2": -0.39, "RPBE": -0.3}, {"member": "Ir(110)", "r²SCAN+rVV10": -1.13, "PBEsol": -0.97, "rev-vdW-DF2": -0.95, "RPBE": -0.85}, {"member": "Ir(111)", "r²SCAN+rVV10": -0.06, "PBEsol": -0.05, "rev-vdW-DF2": -0.07, "RPBE": 0.04}, {"member": "Mg(0001)", "r²SCAN+rVV10": 2.11, "PBEsol": 2.11, "rev-vdW-DF2": 2.05, "RPBE": 1.92}, {"member": "Mo(100)", "note": "Its own record lists doubts.", "r²SCAN+rVV10": -0.33, "PBEsol": -0.33, "rev-vdW-DF2": -0.32, "RPBE": -0.27}, {"member": "Mo(110)", "r²SCAN+rVV10": -0.26, "PBEsol": -0.26, "rev-vdW-DF2": -0.26, "RPBE": -0.21}, {"member": "Os(0001)", "r²SCAN+rVV10": 0.0, "PBEsol": -0.02, "rev-vdW-DF2": -0.02, "RPBE": 0.06}, {"member": "Pd(100)", "note": "Its own record lists doubts.", "r²SCAN+rVV10": 0.27, "PBEsol": 0.18, "rev-vdW-DF2": 0.21, "RPBE": 0.36}, {"member": "Pd(110)", "note": "Its own record lists doubts.", "r²SCAN+rVV10": 0.02, "PBEsol": -0.04, "rev-vdW-DF2": 0.0, "RPBE": 0.16}, {"member": "Pd(111)", "note": "Its own record lists doubts.", "r²SCAN+rVV10": 0.34, "PBEsol": 0.28, "rev-vdW-DF2": 0.28, "RPBE": 0.35}, {"member": "Pt(100)", "note": "Its own record lists doubts.", "r²SCAN+rVV10": -0.3, "PBEsol": -0.26, "rev-vdW-DF2": -0.23, "RPBE": -0.12}, {"member": "Pt(110)", "note": "Its own record lists doubts.", "r²SCAN+rVV10": -0.93, "PBEsol": -0.78, "rev-vdW-DF2": -0.77, "RPBE": -0.66}, {"member": "Pt(111)", "note": "Its own record lists doubts.", "r²SCAN+rVV10": -0.05, "PBEsol": -0.03, "rev-vdW-DF2": -0.04, "RPBE": 0.04}, {"member": "Re(0001)", "r²SCAN+rVV10": 0.18, "PBEsol": 0.15, "rev-vdW-DF2": 0.15, "RPBE": 0.2}, {"member": "Rh(100)", "r²SCAN+rVV10": -0.08, "PBEsol": -0.09, "rev-vdW-DF2": -0.07, "RPBE": 0.03}, {"member": "Rh(110)", "note": "Its own record lists doubts.", "r²SCAN+rVV10": -0.57, "PBEsol": -0.52, "rev-vdW-DF2": -0.5, "RPBE": -0.39}, {"member": "Rh(111)", "note": "Its own record lists doubts.", "r²SCAN+rVV10": 0.24, "PBEsol": 0.21, "rev-vdW-DF2": 0.19, "RPBE": 0.27}, {"member": "Ru(0001)", "r²SCAN+rVV10": 0.26, "PBEsol": 0.21, "rev-vdW-DF2": 0.2, "RPBE": 0.29}, {"member": "Ti(0001)", "note": "Its own record lists doubts.", "r²SCAN+rVV10": 0.5, "PBEsol": 0.35, "rev-vdW-DF2": 0.33, "RPBE": 0.36}, {"member": "TiN(111), with a full layer of O in the places of the next N", "note": "Its own record lists doubts.", "r²SCAN+rVV10": 1.45, "PBEsol": 1.44, "rev-vdW-DF2": 1.31, "RPBE": 1.43}, {"member": "V(100)", "note": "Its own record lists doubts.", "r²SCAN+rVV10": 0.08, "PBEsol": 0.04, "rev-vdW-DF2": 0.04, "RPBE": 0.08}, {"member": "W(100)", "note": "Its own record lists doubts.", "r²SCAN+rVV10": -0.78, "PBEsol": -0.7, "rev-vdW-DF2": -0.67, "RPBE": -0.67}, {"member": "W(110)", "r²SCAN+rVV10": -0.5, "PBEsol": -0.47, "rev-vdW-DF2": -0.45, "RPBE": -0.42}, {"member": "Zr(0001)", "note": "Its own record lists doubts.", "r²SCAN+rVV10": 1.16, "PBEsol": 1.01, "rev-vdW-DF2": 0.96, "RPBE": 0.97}, {"member": "bare MgO(100)", "r²SCAN+rVV10": 2.52, "PBEsol": 2.47, "rev-vdW-DF2": 2.39}, {"member": "bare TaC(100)", "r²SCAN+rVV10": 0.82, "PBEsol": 0.78, "rev-vdW-DF2": 0.74, "RPBE": 0.79}, {"member": "bare TiC(100)", "note": "Its own record lists doubts.", "r²SCAN+rVV10": 0.8, "PBEsol": 0.78, "rev-vdW-DF2": 0.72, "RPBE": 0.76}, {"member": "bare TiN(100)", "r²SCAN+rVV10": 0.95, "PBEsol": 0.93, "rev-vdW-DF2": 0.88, "RPBE": 1.01}, {"member": "bare TiN(111), ending in Ti", "note": "Its own record lists doubts.", "r²SCAN+rVV10": 0.33, "PBEsol": 0.33, "rev-vdW-DF2": 0.24, "RPBE": 0.22}, {"member": "bare WC(0001), ending in W", "r²SCAN+rVV10": -0.06, "PBEsol": -0.06, "rev-vdW-DF2": -0.07, "RPBE": -0.02}, {"member": "bare ZrN(100)", "r²SCAN+rVV10": 1.45, "PBEsol": 1.44, "rev-vdW-DF2": 1.37, "RPBE": 1.43}, {"member": "bare cubic TaN(100)", "note": "Its own record lists doubts.", "r²SCAN+rVV10": 0.64, "PBEsol": 0.68, "rev-vdW-DF2": 0.64, "RPBE": 0.75}, {"member": "bare θ-TaN(0001), ending in Ta", "note": "Its own record lists doubts.", "r²SCAN+rVV10": -0.18, "PBEsol": -0.16, "rev-vdW-DF2": -0.17, "RPBE": -0.15}, {"member": "monolayer MoS₂", "r²SCAN+rVV10": 1.94, "PBEsol": 1.81, "rev-vdW-DF2": 1.9}, {"member": "monolayer WS₂", "r²SCAN+rVV10": 2.28, "PBEsol": 2.12, "rev-vdW-DF2": 2.22}], "agreement": {"margin": 0.04, "PBEsol against r²SCAN+rVV10": {"on_each_member's_sign": {"agree": 38, "disagree": 1, "too_close_to_tell": 4}, "on_each_pair's_order": {"agree": 854, "disagree": 5, "too_close_to_tell": 44}, "mean_difference": -0.027, "mean_absolute_difference_as_percent_of_the_mean_size": 7.9, "mean_absolute_difference_in_changes_between_members_as_percent_of_their_mean_size": 8.9}, "rev-vdW-DF2 against r²SCAN+rVV10": {"on_each_member's_sign": {"agree": 38, "disagree": 0, "too_close_to_tell": 5}, "on_each_pair's_order": {"agree": 862, "disagree": 4, "too_close_to_tell": 37}, "mean_difference": -0.03, "mean_absolute_difference_as_percent_of_the_mean_size": 9.1, "mean_absolute_difference_in_changes_between_members_as_percent_of_their_mean_size": 9.6}, "RPBE against r²SCAN+rVV10": {"on_each_member's_sign": {"agree": 34, "disagree": 0, "too_close_to_tell": 6}, "on_each_pair's_order": {"agree": 720, "disagree": 8, "too_close_to_tell": 52}, "mean_difference": 0.033, "mean_absolute_difference_as_percent_of_the_mean_size": 15.5, "mean_absolute_difference_in_changes_between_members_as_percent_of_their_mean_size": 15.6}}}, {"quantity": "layer 2's energy per atom over the bulk metal, in eV", "methods_and_checks": ["Slab DFT in our DFT code, on pseudomorphic layers in the face's smallest cell, whose stacking r²SCAN+rVV10 chose and each method relaxed (VASP's values are single points). A negative first layer wets. This method missed our own mark against measurements. In r²SCAN+rVV10 the first layer's sign gave the observed growth in 29 of 35 pairs, and wrongly said 'wets' in 1 and 'does not wet' in 5, while guessing that metals alone are wetted gets 29. Most of the latter misses are cobalt's. Real growth needn't be in equilibrium, and no nitride or carbide was among those pairs. On twelve of their own faces, metals' layers, which should be zero, were within 0.04 eV of it (about 1% of their cohesive energies). The smallest cell can hold a layer that isn't stable. "], "members": [{"member": "Al(100)", "r²SCAN+rVV10": 0.04, "PBEsol": 0.05, "rev-vdW-DF2": 0.04, "RPBE": 0.02}, {"member": "Al(110)", "r²SCAN+rVV10": -0.03, "PBEsol": -0.04, "rev-vdW-DF2": -0.02, "RPBE": -0.06}, {"member": "Al(111)", "r²SCAN+rVV10": 0.03, "PBEsol": 0.0, "rev-vdW-DF2": -0.02, "RPBE": -0.02}, {"member": "Au(100)", "note": "Its own record lists doubts.", "r²SCAN+rVV10": -0.41, "PBEsol": -0.39, "rev-vdW-DF2": -0.4, "RPBE": -0.42}, {"member": "Au(110)", "r²SCAN+rVV10": 0.02, "PBEsol": 0.04, "rev-vdW-DF2": 0.05, "RPBE": 0.06}, {"member": "Au(111)", "r²SCAN+rVV10": -0.16, "PBEsol": -0.14, "rev-vdW-DF2": -0.17, "RPBE": -0.19}, {"member": "Fe(100)", "r²SCAN+rVV10": 0.11, "PBEsol": 0.09, "rev-vdW-DF2": 0.08, "RPBE": 0.09}, {"member": "Hf(0001)", "note": "Its own record lists doubts.", "r²SCAN+rVV10": 0.16, "PBEsol": 0.13, "rev-vdW-DF2": 0.11, "RPBE": 0.15}, {"member": "Ir(100)", "r²SCAN+rVV10": -0.14, "PBEsol": -0.13, "rev-vdW-DF2": -0.15, "RPBE": -0.12}, {"member": "Ir(110)", "r²SCAN+rVV10": 0.45, "PBEsol": 0.35, "rev-vdW-DF2": 0.33, "RPBE": 0.39}, {"member": "Ir(111)", "r²SCAN+rVV10": 0.22, "PBEsol": 0.21, "rev-vdW-DF2": 0.18, "RPBE": 0.21}, {"member": "Mg(0001)", "r²SCAN+rVV10": -0.15, "PBEsol": -0.21, "rev-vdW-DF2": -0.21, "RPBE": -0.21}, {"member": "Mo(100)", "note": "Its own record lists doubts.", "r²SCAN+rVV10": -0.15, "PBEsol": -0.12, "rev-vdW-DF2": -0.13, "RPBE": -0.13}, {"member": "Mo(110)", "r²SCAN+rVV10": -0.04, "PBEsol": -0.04, "rev-vdW-DF2": -0.05, "RPBE": -0.02}, {"member": "Os(0001)", "r²SCAN+rVV10": 0.24, "PBEsol": 0.22, "rev-vdW-DF2": 0.2, "RPBE": 0.24}, {"member": "Pd(100)", "note": "Its own record lists doubts.", "r²SCAN+rVV10": -0.37, "PBEsol": -0.35, "rev-vdW-DF2": -0.36, "RPBE": -0.36}, {"member": "Pd(110)", "note": "Its own record lists doubts.", "r²SCAN+rVV10": 0.2, "PBEsol": 0.12, "rev-vdW-DF2": 0.1, "RPBE": 0.18}, {"member": "Pd(111)", "note": "Its own record lists doubts.", "r²SCAN+rVV10": 0.06, "PBEsol": 0.04, "rev-vdW-DF2": 0.01, "RPBE": -0.01}, {"member": "Pt(100)", "note": "Its own record lists doubts.", "r²SCAN+rVV10": -0.33, "PBEsol": -0.32, "rev-vdW-DF2": -0.33, "RPBE": -0.31}, {"member": "Pt(110)", "note": "Its own record lists doubts.", "r²SCAN+rVV10": 0.42, "PBEsol": 0.32, "rev-vdW-DF2": 0.31, "RPBE": 0.38}, {"member": "Pt(111)", "note": "Its own record lists doubts.", "r²SCAN+rVV10": -0.02, "PBEsol": -0.03, "rev-vdW-DF2": -0.06, "RPBE": -0.04}, {"member": "Re(0001)", "r²SCAN+rVV10": 0.25, "PBEsol": 0.23, "rev-vdW-DF2": 0.21, "RPBE": 0.24}, {"member": "Rh(100)", "r²SCAN+rVV10": -0.12, "PBEsol": -0.11, "rev-vdW-DF2": -0.13, "RPBE": -0.11}, {"member": "Rh(110)", "note": "Its own record lists doubts.", "r²SCAN+rVV10": 0.4, "PBEsol": 0.3, "rev-vdW-DF2": 0.28, "RPBE": 0.35}, {"member": "Rh(111)", "note": "Its own record lists doubts.", "r²SCAN+rVV10": 0.32, "PBEsol": 0.3, "rev-vdW-DF2": 0.26, "RPBE": 0.26}, {"member": "Ru(0001)", "r²SCAN+rVV10": 0.33, "PBEsol": 0.31, "rev-vdW-DF2": 0.29, "RPBE": 0.3}, {"member": "Ti(0001)", "note": "Its own record lists doubts.", "r²SCAN+rVV10": 0.07, "PBEsol": 0.08, "rev-vdW-DF2": 0.08, "RPBE": 0.06}, {"member": "TiN(111), with a full layer of O in the places of the next N", "note": "Its own record lists doubts.", "r²SCAN+rVV10": 0.0, "PBEsol": -0.04, "rev-vdW-DF2": -0.01, "RPBE": 0.05}, {"member": "V(100)", "note": "Its own record lists doubts.", "r²SCAN+rVV10": 0.37, "PBEsol": 0.38, "rev-vdW-DF2": 0.36, "RPBE": 0.32}, {"member": "W(100)", "note": "Its own record lists doubts.", "r²SCAN+rVV10": -0.2, "PBEsol": -0.16, "rev-vdW-DF2": -0.16, "RPBE": -0.17}, {"member": "W(110)", "r²SCAN+rVV10": -0.04, "PBEsol": -0.06, "rev-vdW-DF2": -0.06, "RPBE": -0.03}, {"member": "Zr(0001)", "note": "Its own record lists doubts.", "r²SCAN+rVV10": 0.15, "PBEsol": 0.13, "rev-vdW-DF2": 0.13, "RPBE": 0.14}, {"member": "bare MgO(100)", "r²SCAN+rVV10": -0.08, "PBEsol": -0.12, "rev-vdW-DF2": -0.13}, {"member": "bare TaC(100)", "r²SCAN+rVV10": 0.03, "PBEsol": 0.0, "rev-vdW-DF2": 0.01, "RPBE": 0.06}, {"member": "bare TiC(100)", "note": "Its own record lists doubts.", "r²SCAN+rVV10": 0.3, "PBEsol": 0.22, "rev-vdW-DF2": 0.21, "RPBE": 0.19}, {"member": "bare TiN(100)", "r²SCAN+rVV10": 0.13, "PBEsol": 0.11, "rev-vdW-DF2": 0.09, "RPBE": 0.06}, {"member": "bare TiN(111), ending in Ti", "note": "Its own record lists doubts.", "r²SCAN+rVV10": 0.02, "PBEsol": 0.02, "rev-vdW-DF2": 0.02, "RPBE": 0.01}, {"member": "bare WC(0001), ending in W", "r²SCAN+rVV10": 0.06, "PBEsol": 0.05, "rev-vdW-DF2": 0.06, "RPBE": 0.08}, {"member": "bare ZrN(100)", "r²SCAN+rVV10": -0.46, "PBEsol": -0.43, "rev-vdW-DF2": -0.41, "RPBE": -0.34}, {"member": "bare cubic TaN(100)", "note": "Its own record lists doubts.", "r²SCAN+rVV10": -0.19, "PBEsol": -0.1, "rev-vdW-DF2": -0.11, "RPBE": -0.12}, {"member": "bare θ-TaN(0001), ending in Ta", "note": "Its own record lists doubts.", "r²SCAN+rVV10": 0.1, "PBEsol": 0.09, "rev-vdW-DF2": 0.1, "RPBE": 0.11}, {"member": "monolayer MoS₂", "r²SCAN+rVV10": 0.01, "PBEsol": -0.02, "rev-vdW-DF2": -0.08}, {"member": "monolayer WS₂", "r²SCAN+rVV10": -0.03, "PBEsol": -0.04, "rev-vdW-DF2": -0.11}], "agreement": {"margin": 0.04, "PBEsol against r²SCAN+rVV10": {"on_each_member's_sign": {"agree": 30, "disagree": 0, "too_close_to_tell": 13}, "on_each_pair's_order": {"agree": 757, "disagree": 2, "too_close_to_tell": 144}, "mean_difference": -0.0147, "mean_absolute_difference_as_percent_of_the_mean_size": 17.4, "mean_absolute_difference_in_changes_between_members_as_percent_of_their_mean_size": 16.5}, "rev-vdW-DF2 against r²SCAN+rVV10": {"on_each_member's_sign": {"agree": 30, "disagree": 0, "too_close_to_tell": 13}, "on_each_pair's_order": {"agree": 748, "disagree": 2, "too_close_to_tell": 153}, "mean_difference": -0.027, "mean_absolute_difference_as_percent_of_the_mean_size": 22.7, "mean_absolute_difference_in_changes_between_members_as_percent_of_their_mean_size": 20.0}, "RPBE against r²SCAN+rVV10": {"on_each_member's_sign": {"agree": 29, "disagree": 0, "too_close_to_tell": 11}, "on_each_pair's_order": {"agree": 654, "disagree": 4, "too_close_to_tell": 122}, "mean_difference": -0.0095, "mean_absolute_difference_as_percent_of_the_mean_size": 18.4, "mean_absolute_difference_in_changes_between_members_as_percent_of_their_mean_size": 18.0}}}, {"quantity": "the first layer buried under the substrate's top one, over lying on it, in eV per atom", "methods_and_checks": ["Slab DFT in our DFT code, on pseudomorphic layers in the face's smallest cell, whose stacking r²SCAN+rVV10 chose and each method relaxed (VASP's values are single points). A negative first layer wets. This method missed our own mark against measurements. In r²SCAN+rVV10 the first layer's sign gave the observed growth in 29 of 35 pairs, and wrongly said 'wets' in 1 and 'does not wet' in 5, while guessing that metals alone are wetted gets 29. Most of the latter misses are cobalt's. Real growth needn't be in equilibrium, and no nitride or carbide was among those pairs. On twelve of their own faces, metals' layers, which should be zero, were within 0.04 eV of it (about 1% of their cohesive energies). The smallest cell can hold a layer that isn't stable. "], "members": [{"member": "Al(100)", "r²SCAN+rVV10": -1.03, "PBEsol": -1.0, "rev-vdW-DF2": -1.0, "RPBE": -0.92}, {"member": "Al(110)", "r²SCAN+rVV10": -1.61, "PBEsol": -1.55, "rev-vdW-DF2": -1.51, "RPBE": -1.45}, {"member": "Al(111)", "r²SCAN+rVV10": -1.06, "PBEsol": -0.98, "rev-vdW-DF2": -0.98, "RPBE": -0.93}, {"member": "Au(100)", "note": "Its own record lists doubts.", "r²SCAN+rVV10": -1.33, "PBEsol": -1.37, "rev-vdW-DF2": -1.36, "RPBE": -1.43}, {"member": "Au(110)", "r²SCAN+rVV10": -1.24, "PBEsol": -1.28, "rev-vdW-DF2": -1.22, "RPBE": -1.25}, {"member": "Au(111)", "r²SCAN+rVV10": -0.91, "PBEsol": -0.93, "rev-vdW-DF2": -0.94, "RPBE": -0.99}, {"member": "Fe(100)", "r²SCAN+rVV10": -0.01, "PBEsol": 0.09, "rev-vdW-DF2": 0.03, "RPBE": -0.08}, {"member": "Hf(0001)", "note": "Its own record lists doubts.", "r²SCAN+rVV10": -0.36, "PBEsol": -0.34, "rev-vdW-DF2": -0.33, "RPBE": -0.31}, {"member": "Ir(100)", "r²SCAN+rVV10": -0.99, "PBEsol": -0.92, "rev-vdW-DF2": -0.99, "RPBE": -1.04}, {"member": "Ir(110)", "r²SCAN+rVV10": -0.65, "PBEsol": -0.64, "rev-vdW-DF2": -0.72, "RPBE": -0.75}, {"member": "Ir(111)", "r²SCAN+rVV10": -1.03, "PBEsol": -0.94, "rev-vdW-DF2": -0.97, "RPBE": -1.03, "r²SCAN+rVV10 in VASP": -1.04}, {"member": "Mg(0001)", "r²SCAN+rVV10": -0.88, "PBEsol": -0.89, "rev-vdW-DF2": -0.86, "RPBE": -0.79}, {"member": "Mo(100)", "note": "Its own record lists doubts.", "r²SCAN+rVV10": 0.01, "PBEsol": 0.13, "rev-vdW-DF2": 0.12, "RPBE": 0.06}, {"member": "Mo(110)", "r²SCAN+rVV10": -0.02, "PBEsol": 0.0, "rev-vdW-DF2": -0.01, "RPBE": -0.03}, {"member": "Os(0001)", "r²SCAN+rVV10": 0.07, "PBEsol": 0.09, "rev-vdW-DF2": 0.05, "RPBE": 0.0}, {"member": "Pd(100)", "note": "Its own record lists doubts.", "r²SCAN+rVV10": -1.43, "PBEsol": -1.45, "rev-vdW-DF2": -1.46, "RPBE": -1.54}, {"member": "Pd(110)", "note": "Its own record lists doubts.", "r²SCAN+rVV10": -1.23, "PBEsol": -1.31, "rev-vdW-DF2": -1.3, "RPBE": -1.33}, {"member": "Pd(111)", "note": "Its own record lists doubts.", "r²SCAN+rVV10": -1.12, "PBEsol": -1.15, "rev-vdW-DF2": -1.14, "RPBE": -1.18}, {"member": "Pt(100)", "note": "Its own record lists doubts.", "r²SCAN+rVV10": -1.86, "PBEsol": -1.81, "rev-vdW-DF2": -1.83, "RPBE": -1.88}, {"member": "Pt(110)", "note": "Its own record lists doubts.", "r²SCAN+rVV10": -1.27, "PBEsol": -1.33, "rev-vdW-DF2": -1.33, "RPBE": -1.36}, {"member": "Pt(111)", "note": "Its own record lists doubts.", "r²SCAN+rVV10": -1.46, "PBEsol": -1.42, "rev-vdW-DF2": -1.43, "RPBE": -1.46}, {"member": "Re(0001)", "r²SCAN+rVV10": 0.19, "PBEsol": 0.25, "rev-vdW-DF2": 0.22, "RPBE": 0.17}, {"member": "Rh(100)", "r²SCAN+rVV10": -1.12, "PBEsol": -1.03, "rev-vdW-DF2": -1.08, "RPBE": -1.18}, {"member": "Rh(110)", "note": "Its own record lists doubts.", "r²SCAN+rVV10": -0.98, "PBEsol": -0.96, "rev-vdW-DF2": -1.0, "RPBE": -1.06}, {"member": "Rh(111)", "note": "Its own record lists doubts.", "r²SCAN+rVV10": -1.02, "PBEsol": -0.94, "rev-vdW-DF2": -0.96, "RPBE": -1.03}, {"member": "Ru(0001)", "r²SCAN+rVV10": -0.16, "PBEsol": -0.09, "rev-vdW-DF2": -0.13, "RPBE": -0.21}, {"member": "Ti(0001)", "note": "Its own record lists doubts.", "r²SCAN+rVV10": -0.29, "PBEsol": -0.17, "rev-vdW-DF2": -0.15, "RPBE": -0.18}, {"member": "V(100)", "note": "Its own record lists doubts.", "r²SCAN+rVV10": 0.2, "PBEsol": 0.43, "rev-vdW-DF2": 0.43, "RPBE": 0.3}, {"member": "W(100)", "note": "Its own record lists doubts.", "r²SCAN+rVV10": 0.59, "PBEsol": 0.61, "rev-vdW-DF2": 0.56, "RPBE": 0.57}, {"member": "W(110)", "r²SCAN+rVV10": 0.23, "PBEsol": 0.21, "rev-vdW-DF2": 0.19, "RPBE": 0.18}, {"member": "Zr(0001)", "note": "Its own record lists doubts.", "r²SCAN+rVV10": -0.57, "PBEsol": -0.55, "rev-vdW-DF2": -0.51, "RPBE": -0.48}], "agreement": {"margin": 0.04, "PBEsol against r²SCAN+rVV10": {"on_each_member's_sign": {"agree": 28, "disagree": 0, "too_close_to_tell": 3}, "on_each_pair's_order": {"agree": 430, "disagree": 0, "too_close_to_tell": 35}, "mean_difference": 0.0355, "mean_absolute_difference_as_percent_of_the_mean_size": 7.0, "mean_absolute_difference_in_changes_between_members_as_percent_of_their_mean_size": 9.6}, "rev-vdW-DF2 against r²SCAN+rVV10": {"on_each_member's_sign": {"agree": 28, "disagree": 0, "too_close_to_tell": 3}, "on_each_pair's_order": {"agree": 431, "disagree": 1, "too_close_to_tell": 33}, "mean_difference": 0.0235, "mean_absolute_difference_as_percent_of_the_mean_size": 6.3, "mean_absolute_difference_in_changes_between_members_as_percent_of_their_mean_size": 9.5}, "RPBE against r²SCAN+rVV10": {"on_each_member's_sign": {"agree": 27, "disagree": 0, "too_close_to_tell": 4}, "on_each_pair's_order": {"agree": 426, "disagree": 7, "too_close_to_tell": 32}, "mean_difference": -0.00871, "mean_absolute_difference_as_percent_of_the_mean_size": 8.2, "mean_absolute_difference_in_changes_between_members_as_percent_of_their_mean_size": 12.1}}}]}